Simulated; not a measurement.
{"series": "Ordered monolayers: R–C≡CH → RCC* + ½ H₂; bare Ag(111); 3.97 molecules per nm²", "what_changes": "the tail", "about": "These values are gathered from the members' own records, and the series may have further members that aren't given here. A pair of members is compared in the methods that have both. The methods disagree on it if two put it in opposite orders, each by more than any stated margin, and it's otherwise too close to tell if one is within that margin. Signs are counted likewise. A percentage is null where the mean size is within the margin. Agreement between methods doesn't show that they're right.", "quantities": [{"quantity": "the energy of the equation, per molecule, in eV", "methods_and_checks": ["Plane-wave PAW DFT in VASP 6.6.1, at 0 K with no vibrations. rev-vdW-DF2 relaxed the structures, and r²SCAN+rVV10, optB88-vdW and BEEF-vdW are single points on those. These calculations missed our marks against measured monolayers, as their changes of work function are off by 69 to 87%, mostly too negative, and their energies are unchecked. A second, harder search of 55 random layers found a packing over 0.1 eV lower for 3 of them, by up to 0.3 eV (16%). It moved their changes of work function, which depend strongly on the packing, by about 0.14 eV (12%) on average, and by up to 1.6 eV."], "members": [{"member": "R = butyl", "rev-vdW-DF2": -0.36, "r²SCAN+rVV10": -0.53, "optB88-vdW": -0.48, "BEEF-vdW": 0.07}, {"member": "R = phenyl", "rev-vdW-DF2": -0.41, "r²SCAN+rVV10": -0.59, "optB88-vdW": -0.53, "BEEF-vdW": 0.02}, {"member": "R = octyl", "rev-vdW-DF2": -0.63, "r²SCAN+rVV10": -0.82, "optB88-vdW": -0.89, "BEEF-vdW": -0.12}, {"member": "R = dodecyl", "rev-vdW-DF2": -0.97, "r²SCAN+rVV10": -1.17, "optB88-vdW": -1.37, "BEEF-vdW": -0.37}, {"member": "R = octadecyl", "rev-vdW-DF2": -1.5, "r²SCAN+rVV10": -1.7, "optB88-vdW": -2.12, "BEEF-vdW": -0.75}], "agreement": {"margin": 0.1, "all methods": {"on_each_member's_sign": {"agree": 3, "disagree": 0, "too_close_to_tell": 2}, "on_each_pair's_order": {"agree": 9, "disagree": 0, "too_close_to_tell": 1}}, "r²SCAN+rVV10 against rev-vdW-DF2": {"on_each_member's_sign": {"agree": 5, "disagree": 0}, "on_each_pair's_order": {"agree": 9, "disagree": 0, "too_close_to_tell": 1}, "mean_difference": -0.188, "mean_absolute_difference_as_percent_of_the_mean_size": 24.3, "mean_absolute_difference_in_changes_between_members_as_percent_of_their_mean_size": 2.8}, "optB88-vdW against rev-vdW-DF2": {"on_each_member's_sign": {"agree": 5, "disagree": 0}, "on_each_pair's_order": {"agree": 9, "disagree": 0, "too_close_to_tell": 1}, "mean_difference": -0.304, "mean_absolute_difference_as_percent_of_the_mean_size": 39.3, "mean_absolute_difference_in_changes_between_members_as_percent_of_their_mean_size": 45.1}, "BEEF-vdW against rev-vdW-DF2": {"on_each_member's_sign": {"agree": 3, "disagree": 0, "too_close_to_tell": 2}, "on_each_pair's_order": {"agree": 9, "disagree": 0, "too_close_to_tell": 1}, "mean_difference": 0.544, "mean_absolute_difference_as_percent_of_the_mean_size": 70.3, "mean_absolute_difference_in_changes_between_members_as_percent_of_their_mean_size": 28.5}}}, {"quantity": "the change of work function, in eV", "methods_and_checks": ["Plane-wave PAW DFT in VASP 6.6.1, at 0 K with no vibrations. rev-vdW-DF2 relaxed the structures, and r²SCAN+rVV10, optB88-vdW and BEEF-vdW are single points on those. These calculations missed our marks against measured monolayers, as their changes of work function are off by 69 to 87%, mostly too negative, and their energies are unchecked. A second, harder search of 55 random layers found a packing over 0.1 eV lower for 3 of them, by up to 0.3 eV (16%). It moved their changes of work function, which depend strongly on the packing, by about 0.14 eV (12%) on average, and by up to 1.6 eV."], "members": [{"member": "R = butyl", "rev-vdW-DF2": -1.47, "r²SCAN+rVV10": -1.47, "optB88-vdW": -1.46, "BEEF-vdW": -1.29}, {"member": "R = phenyl", "rev-vdW-DF2": -1.2, "r²SCAN+rVV10": -1.18, "optB88-vdW": -1.17, "BEEF-vdW": -1.02}, {"member": "R = octyl", "rev-vdW-DF2": -1.37, "r²SCAN+rVV10": -1.36, "optB88-vdW": -1.35, "BEEF-vdW": -1.2}, {"member": "R = dodecyl", "rev-vdW-DF2": -1.36, "r²SCAN+rVV10": -1.35, "optB88-vdW": -1.33, "BEEF-vdW": -1.19}, {"member": "R = octadecyl", "rev-vdW-DF2": -1.36, "r²SCAN+rVV10": -1.35, "optB88-vdW": -1.32, "BEEF-vdW": -1.19}], "agreement": {"margin": 0.3, "all methods": {"on_each_member's_sign": {"agree": 5, "disagree": 0}, "on_each_pair's_order": {"agree": 0, "disagree": 0, "too_close_to_tell": 10}}, "r²SCAN+rVV10 against rev-vdW-DF2": {"on_each_member's_sign": {"agree": 5, "disagree": 0}, "on_each_pair's_order": {"agree": 0, "disagree": 0, "too_close_to_tell": 10}, "mean_difference": 0.01, "mean_absolute_difference_as_percent_of_the_mean_size": 0.7, "mean_absolute_difference_in_changes_between_members_as_percent_of_their_mean_size": null}, "optB88-vdW against rev-vdW-DF2": {"on_each_member's_sign": {"agree": 5, "disagree": 0}, "on_each_pair's_order": {"agree": 0, "disagree": 0, "too_close_to_tell": 10}, "mean_difference": 0.026, "mean_absolute_difference_as_percent_of_the_mean_size": 1.9, "mean_absolute_difference_in_changes_between_members_as_percent_of_their_mean_size": null}, "BEEF-vdW against rev-vdW-DF2": {"on_each_member's_sign": {"agree": 5, "disagree": 0}, "on_each_pair's_order": {"agree": 0, "disagree": 0, "too_close_to_tell": 10}, "mean_difference": 0.174, "mean_absolute_difference_as_percent_of_the_mean_size": 12.9, "mean_absolute_difference_in_changes_between_members_as_percent_of_their_mean_size": null}}}]}